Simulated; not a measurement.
{"formula": "Sc3Al4", "space_group": "Immm", "property": "Bader charges", "method": {"name": "r²SCAN, with Bader's analysis of the density", "program": "our DFT code", "known_error": "In our tests on over 100 crystals, our DFT code's and VASP's mean charges of an element differed by 0.01 e in the median, and by about 0.3 e at most, in perchlorates, where our DFT code's match a calculation with all the electrons."}, "notes": ["Sites are numbered by element in the order of the structure's list, and are given only where an element's atoms differ by 0.05 e or more.", "A Bader charge is not an oxidation state: in a salt it's usually smaller, and in an alloy it also counts how the atoms share the space.", "Our own script averages the atoms' charges, and gives any maximum of the density on a bond between two like atoms of a non-metal or metalloid to those atoms.", "Electrons between the atoms, as in an electride, count as an atom's unless the density has a maximum there."], "caution": "The crystal's structure or ground state is in some doubt; see the notes after the results.", "structure": {"cell": {"a": 3.259, "b": 4.387, "c": 18.89}, "sites": [["Sc", "2a", 0, 0, 0], ["Sc", "4j", 0.5, 0, 0.3009], ["Al", "4i", 0, 0, 0.4323], ["Al", "4j", 0.5, 0, 0.1424]], "relaxed_in": "r²SCAN", "starting_structure": "a guess, made by putting other elements into a known structure and scaling its cell"}, "values": {"mean_charges_e": {"Sc": 1.28, "Al": -0.96}, "charges_of_unlike_sites_e": {"Sc1": 1.37, "Sc2": 1.24, "Al1": -0.81, "Al2": -1.11}, "mean_basin_volumes_Å3": {"Sc": 13.3, "Al": 23.8}}, "ground_state": {"method": "r²SCAN", "program": "our DFT code", "energy_above_hull_meV_per_atom": 35, "magnetic_order": "ferromagnetic", "kind_of_order_is_decided_in_this_method": false}, "notes_on_the_results": {"notes": ["The remaining notes are on the crystal's structure and ground state.", "The magnetic order is undecided, since the lowest states are too close to rank with confidence. DFT often gives a metal weak moments that the real one lacks, so this one's may not be real."]}, "run_times": {"this_property": ["Our DFT code, r²SCAN single point with Bader charges (7 atoms, 720 k-points, spin-polarised): 20 s on 16 vCPUs (AMD EPYC)."]}}